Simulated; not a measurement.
{"series": "Reactions with GeH3 in the gas: abstraction, at a precursor's Br", "what_changes": "the precursor, which may be a fragment of one or the product of its earlier exchanges, and may never have been made", "about": "These values are gathered from the members' own records, and the series may have further members that aren't given here. A pair of members is compared in the methods that have both. The methods disagree on it if two put it in opposite orders, each by more than any stated margin, and it's otherwise too close to tell if one is within that margin. Signs are counted likewise. A percentage is null where the mean size is within the margin. Agreement between methods doesn't show that they're right.", "quantities": [{"quantity": "the reaction's enthalpy at 298 K, in kJ/mol", "methods_and_checks": ["Single points in def2-TZVPD in PySCF, on ωB97X-D3(BJ) structures (or in a few cases ωB97X-V's) that the learned potential OrbMol-v2 proposed, with harmonic thermal terms. Each is one reaction of free molecules in the gas, which was listed by rule, and the pair may react faster in another way. Against measurements on small molecules, ωB97M-V missed three of our five marks. Its reaction enthalpies are off by 7 kJ/mol on average (8%) in 27 cases with no transition metal, which passed, and by 20 (24%) in 14 with one, which missed. Its 16 rates of abstraction are off threefold on average, which passed. Its 12 other rates are off twentyfold, and their changes between like cases by 106%, which missed. The worst are its only two of transition metals: Ti(NMe2)4 with NH3 is ten million times too slow, for no known reason, and Fe(CO)4 with H2, which changes spin, 20,000 times too fast. Its 20 activation energies are off by 7 kJ/mol (42%), which missed. In that order CCSD(T), which lacks that Ti case, is off by 6%, 16%, elevenfold, eightfold and 21%. Four more cases have no calculated rate. Nearly all the rates are of silanes and germanes, and none is of Mo, W, Ru, Rh or Ir, nor of an exchange between centres, a silylation, an addition to an oxo or a transfer of O."], "members": [{"member": "BBr3 + GeH3 → BBr2 + GeH3Br", "ωB97M-V": 73.1, "PW6B95-D3(BJ)": 60.6, "PBE0-D3(BJ)": 61.3, "r²SCAN-D4": 56.5}, {"member": "MoO2Br2 + GeH3 → MoO2Br + GeH3Br", "ωB97M-V": -12.4, "PW6B95-D3(BJ)": -1.5, "PBE0-D3(BJ)": 3.3, "r²SCAN-D4": 23.6}, {"member": "ScBr3 + GeH3 → ScBr2 + GeH3Br", "note": "Its own record has doubts.", "ωB97M-V": 61.0, "PW6B95-D3(BJ)": 72.5, "PBE0-D3(BJ)": 77.3, "r²SCAN-D4": 106.6}, {"member": "SiBr4 + GeH3 → SiBr3 + GeH3Br", "ωB97M-V": 25.3, "PW6B95-D3(BJ)": 10.5, "PBE0-D3(BJ)": 11.7, "r²SCAN-D4": 10.8}, {"member": "TaBr5 + GeH3 → TaBr4 + GeH3Br", "note": "Its own record has doubts.", "ωB97M-V": -93.0, "PW6B95-D3(BJ)": -75.2, "PBE0-D3(BJ)": -76.7, "r²SCAN-D4": -62.0}, {"member": "TiBr4 + GeH3 → TiBr3 + GeH3Br", "ωB97M-V": -73.5, "PW6B95-D3(BJ)": -54.0, "PBE0-D3(BJ)": -48.7, "r²SCAN-D4": -10.0}, {"member": "WBr5 + GeH3 → WBr4 + GeH3Br (WBr4 as a triplet)", "note": "Its own record has doubts.", "ωB97M-V": -182.5, "PW6B95-D3(BJ)": -162.8, "PBE0-D3(BJ)": -164.3, "r²SCAN-D4": -152.4}], "agreement": {"margin": 4.0, "all methods": {"on_each_member's_sign": {"agree": 6, "disagree": 1}, "on_each_pair's_order": {"agree": 19, "disagree": 2}}, "PW6B95-D3(BJ) against ωB97M-V": {"on_each_member's_sign": {"agree": 6, "disagree": 0, "too_close_to_tell": 1}, "on_each_pair's_order": {"agree": 20, "disagree": 1}, "mean_difference": 7.44, "mean_absolute_difference_as_percent_of_the_mean_size": 20.5, "mean_absolute_difference_in_changes_between_members_as_percent_of_their_mean_size": 14.9}, "PBE0-D3(BJ) against ωB97M-V": {"on_each_member's_sign": {"agree": 6, "disagree": 0, "too_close_to_tell": 1}, "on_each_pair's_order": {"agree": 20, "disagree": 1}, "mean_difference": 9.41, "mean_absolute_difference_as_percent_of_the_mean_size": 22.4, "mean_absolute_difference_in_changes_between_members_as_percent_of_their_mean_size": 15.0}, "r²SCAN-D4 against ωB97M-V": {"on_each_member's_sign": {"agree": 6, "disagree": 1}, "on_each_pair's_order": {"agree": 19, "disagree": 2}, "mean_difference": 25.0, "mean_absolute_difference_as_percent_of_the_mean_size": 45.6, "mean_absolute_difference_in_changes_between_members_as_percent_of_their_mean_size": 31.2}}}, {"quantity": "the enthalpy of the fastest path's highest saddle over the free reactants at 298 K, in kJ/mol", "methods_and_checks": ["Single points in def2-TZVPD in PySCF, on ωB97X-D3(BJ) structures (or in a few cases ωB97X-V's) that the learned potential OrbMol-v2 proposed, with harmonic thermal terms. Each is one reaction of free molecules in the gas, which was listed by rule, and the pair may react faster in another way. Against measurements on small molecules, ωB97M-V missed three of our five marks. Its reaction enthalpies are off by 7 kJ/mol on average (8%) in 27 cases with no transition metal, which passed, and by 20 (24%) in 14 with one, which missed. Its 16 rates of abstraction are off threefold on average, which passed. Its 12 other rates are off twentyfold, and their changes between like cases by 106%, which missed. The worst are its only two of transition metals: Ti(NMe2)4 with NH3 is ten million times too slow, for no known reason, and Fe(CO)4 with H2, which changes spin, 20,000 times too fast. Its 20 activation energies are off by 7 kJ/mol (42%), which missed. In that order CCSD(T), which lacks that Ti case, is off by 6%, 16%, elevenfold, eightfold and 21%. Four more cases have no calculated rate. Nearly all the rates are of silanes and germanes, and none is of Mo, W, Ru, Rh or Ir, nor of an exchange between centres, a silylation, an addition to an oxo or a transfer of O."], "members": [{"member": "BBr3 + GeH3 → BBr2 + GeH3Br", "ωB97M-V": 71.8, "PW6B95-D3(BJ)": 54.8, "PBE0-D3(BJ)": 48.3, "r²SCAN-D4": 48.7}, {"member": "ScBr3 + GeH3 → ScBr2 + GeH3Br", "note": "Its own record has doubts.", "ωB97M-V": -10.1, "PW6B95-D3(BJ)": -6.6, "PBE0-D3(BJ)": -3.9, "r²SCAN-D4": 14.1}, {"member": "SiBr4 + GeH3 → SiBr3 + GeH3Br", "ωB97M-V": 49.0, "PW6B95-D3(BJ)": 26.1, "PBE0-D3(BJ)": 22.1, "r²SCAN-D4": 19.6}], "agreement": {"margin": 4.0, "all methods": {"on_each_member's_sign": {"agree": 2, "disagree": 1}, "on_each_pair's_order": {"agree": 3, "disagree": 0}}, "PW6B95-D3(BJ) against ωB97M-V": {"on_each_member's_sign": {"agree": 3, "disagree": 0}, "on_each_pair's_order": {"agree": 3, "disagree": 0}, "mean_difference": -12.1, "mean_absolute_difference_as_percent_of_the_mean_size": 33.2, "mean_absolute_difference_in_changes_between_members_as_percent_of_their_mean_size": 32.2}, "PBE0-D3(BJ) against ωB97M-V": {"on_each_member's_sign": {"agree": 2, "disagree": 0, "too_close_to_tell": 1}, "on_each_pair's_order": {"agree": 3, "disagree": 0}, "mean_difference": -14.7, "mean_absolute_difference_as_percent_of_the_mean_size": 43.2, "mean_absolute_difference_in_changes_between_members_as_percent_of_their_mean_size": 40.4}, "r²SCAN-D4 against ωB97M-V": {"on_each_member's_sign": {"agree": 2, "disagree": 1}, "on_each_pair's_order": {"agree": 3, "disagree": 0}, "mean_difference": -9.43, "mean_absolute_difference_as_percent_of_the_mean_size": 58.6, "mean_absolute_difference_in_changes_between_members_as_percent_of_their_mean_size": 65.4}}}]}